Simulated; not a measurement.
{"series": "Adsorption of N2H4 on metals with adsorbed O", "what_changes": "the metal, with its usual cover of O", "about": "These values are gathered from the members' own records, and the series may have further members that aren't given here. A pair of members is compared in the methods that have both. The methods disagree on it if two put it in opposite orders, each by more than any stated margin, and it's otherwise too close to tell if one is within that margin. Signs are counted likewise. A percentage is null where the mean size is within the margin. Agreement between methods doesn't show that they're right.", "quantities": [{"quantity": "adsorption energy, in eV", "methods_and_checks": ["Plane-wave PAW DFT, with one adsorbate in a periodic slab's cell. A learned potential proposed the poses, r²SCAN+rVV10 relaxed the best, and the other functionals took its lowest structure, which they relaxed again on metals and left as it was elsewhere, so another form may be lower in them. Each value is for the lowest structure found in which the adsorbate stays whole, counted from the clean slab and the free adsorbate, and is negative for binding. A member that reacted in every start, or in effect in its lowest structure, is missing. Reactions weren't searched for and no barrier was calculated, so a member with no remark on a lower product may be only metastable too. Members can also differ in their cell, as each one's coverage shows, and unlike surfaces in their slab's thickness and in how fully they're ended."], "members": [{"member": "Mo(110), with half a layer of O in threefold hollows (2×1)", "note": "0.9 per nm²; N bonded to the surface's Mo at 2.31 Å; its class is unchecked against measurements", "r²SCAN+rVV10": -1.73, "rev-vdW-DF2": -1.59, "vdW-DF2": -1.18, "RPBE": -0.64}, {"member": "Ru(0001), with a quarter layer of O in hcp hollows (2×2)", "note": "1.0 per nm²; N bonded to the surface's Ru at 2.18 Å, hydrogen-bonded; its class is unchecked against measurements", "r²SCAN+rVV10": -1.84, "rev-vdW-DF2": -1.67, "vdW-DF2": -1.33, "RPBE": -0.91}, {"member": "W(110), with half a layer of O in threefold hollows (2×1)", "note": "0.9 per nm²; N bonded to the surface's W at 2.29 Å; its class is unchecked against measurements", "r²SCAN+rVV10": -1.68, "rev-vdW-DF2": -1.54, "vdW-DF2": -1.08, "RPBE": -0.61}, {"member": "Ir(111), with a quarter layer of O in fcc hollows (2×2)", "note": "1.0 per nm²; N bonded to the surface's Ir at 2.13 Å, hydrogen-bonded; its class is unchecked against measurements", "r²SCAN+rVV10": -2.03, "rev-vdW-DF2": -1.82, "vdW-DF2": -1.36, "RPBE": -1.04}], "agreement": {"margin": 0.05, "all methods": {"on_each_member's_sign": {"agree": 4, "disagree": 0}, "on_each_pair's_order": {"agree": 4, "disagree": 0, "too_close_to_tell": 2}}, "rev-vdW-DF2 against r²SCAN+rVV10": {"on_each_member's_sign": {"agree": 4, "disagree": 0}, "on_each_pair's_order": {"agree": 5, "disagree": 0, "too_close_to_tell": 1}, "mean_difference": 0.165, "mean_absolute_difference_as_percent_of_the_mean_size": 9.1, "mean_absolute_difference_in_changes_between_members_as_percent_of_their_mean_size": 20.7}, "vdW-DF2 against r²SCAN+rVV10": {"on_each_member's_sign": {"agree": 4, "disagree": 0}, "on_each_pair's_order": {"agree": 4, "disagree": 0, "too_close_to_tell": 2}, "mean_difference": 0.582, "mean_absolute_difference_as_percent_of_the_mean_size": 32.0, "mean_absolute_difference_in_changes_between_members_as_percent_of_their_mean_size": 45.7}, "RPBE against r²SCAN+rVV10": {"on_each_member's_sign": {"agree": 4, "disagree": 0}, "on_each_pair's_order": {"agree": 5, "disagree": 0, "too_close_to_tell": 1}, "mean_difference": 1.02, "mean_absolute_difference_as_percent_of_the_mean_size": 56.0, "mean_absolute_difference_in_changes_between_members_as_percent_of_their_mean_size": 48.3}}}]}